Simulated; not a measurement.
{"property": "segregation of a dopant, solute or vacancy to a planar fault", "host": "Ru", "host_structure": "hcp", "fault": "coherent twin boundary on (1 0 -1 1)", "guest": "Ag on a site of Ru", "series": ["Guests on sites of Ru at the coherent twin boundary on (1 0 -1 1) in hcp Ru"], "definition": "A segregation energy is that of the cell with the guest at a site, less that with it at the reference, 8.4 Å from the fault's middle. A negative one means that the fault binds the guest. The crystal is mirrored across the boundary.", "method": "r²SCAN, with plane waves and PAW, in a fixed periodic cell of 252 sites, in which the faults lie 19 Å apart and the guest 9.7 Å from its images. The learned potential PET-MAD, which knows no charge, relaxed 15 starts, with the guest or its neighbours pushed off each site. r²SCAN relaxed every atom, from each ideal site, keeping each start's symmetry. The plane waves faded out smoothly about a cutoff of 450 eV, with Gaussian smearing of 0.2 eV, and energies are taken to zero width. It was relaxed on 4×3×1 k-points, and its energy is on 7×6×1 (generalised). The DFT code's search for lower electronic states ran on each final structure, on the coarser mesh, and included magnetic ones. PBEsol and RPBE repeated the main sites as single points on r²SCAN's structures, at 360 and 360 eV. The structures were scaled by 0.996 for PBEsol and 1.011 for RPBE, which brings the pure host to that functional's own volume. There is no spin–orbit coupling, and no vibration or temperature. Neighbours are listed out to 3.22 Å, or to 1.22 times the nearest one's distance if that is more.", "known_errors": "These segregation energies haven't been checked against measurements. Wider or longer cells, or denser k-meshes, moved the energies of ten substitutional solutes in nonmagnetic elemental metals by 0.005 eV (5%) on average, and at most by 0.02. Larger cells weren't tried in compounds. A search with three times the starts and no symmetry changed one of 13 cases drawn at random, none of them an interstitial, by over 0.01 eV. That was Ni in TiN, by 0.06, which can leave its site in several directions. A metal's expansion is an estimate, corrected by the finer mesh's stress and a guessed stiffness, and can differ by 0.05 Å from its relaxed structure's.", "segregation_energy_on_the_tighter_site_in_the_fault's_middle_plane_eV": {"r2SCAN": -0.048, "PBEsol": -0.07, "RPBE": -0.037}, "agreement": "The methods agree on the sign. They span 0.033, or 64% of their mean size.", "lowest_site_near_the_fault": {"height_ang": 0.0, "segregation_energy_eV": {"r2SCAN": -0.195, "PBEsol": -0.182, "RPBE": -0.2}}, "sites": [{"height_ang": 0.0, "segregation_energy_eV": {"r2SCAN": -0.048, "PBEsol": -0.07, "RPBE": -0.037}, "r2SCAN": {"without_the_guest": {"neighbours_ang": "2 Ru at 2.526, 4 Ru at 2.610, 2 Ru at 2.617, 1 Ru at 2.623, 2 Ru at 2.704", "bader_charge_e": 0.0}, "neighbours_ang": "2 Ru at 2.604, 5 Ru at 2.669, 2 Ru at 2.688, 2 Ru at 2.714", "move_off_the_site_ang": 0.01, "bader_charge_e": -0.16, "segregation_on_the_coarser_mesh_eV": -0.056}}, {"height_ang": 0.0, "segregation_energy_eV": {"r2SCAN": -0.195, "PBEsol": -0.182, "RPBE": -0.2}, "r2SCAN": {"without_the_guest": {"neighbours_ang": "2 Ru at 2.617, 1 Ru at 2.623, 2 Ru at 2.704, 4 Ru at 2.726, 4 Ru at 2.886", "bader_charge_e": 0.0}, "neighbours_ang": "1 Ru at 2.646, 2 Ru at 2.658, 2 Ru at 2.758, 4 Ru at 2.792, 4 Ru at 2.916", "move_off_the_site_ang": 0.0, "bader_charge_e": -0.09, "segregation_on_the_coarser_mesh_eV": -0.213}}, {"height_ang": -1.89, "segregation_energy_eV": {"r2SCAN": -0.122}, "r2SCAN": {"without_the_guest": {"neighbours_ang": "3 Ru at 2.609, 1 Ru at 2.675, 2 Ru at 2.685, 2 Ru at 2.704, 2 Ru at 2.716, 2 Ru at 2.726", "bader_charge_e": -0.01}, "neighbours_ang": "1 Ru at 2.641, 2 Ru at 2.663, 2 Ru at 2.724, 1 Ru at 2.738, 2 Ru at 2.747, 2 Ru at 2.769, 2 Ru at 2.798", "move_off_the_site_ang": 0.06, "bader_charge_e": -0.12, "segregation_on_the_coarser_mesh_eV": -0.133}}, {"height_ang": -8.07, "segregation_energy_eV": {"r2SCAN": -0.013}, "r2SCAN": {"without_the_guest": {"neighbours_ang": "6 Ru at 2.642, 6 Ru at 2.705", "bader_charge_e": 0.0}, "neighbours_ang": "6 Ru at 2.700, 6 Ru at 2.746", "move_off_the_site_ang": 0.0, "bader_charge_e": -0.12, "segregation_on_the_coarser_mesh_eV": -0.014}}, {"height_ang": -8.41, "role": "the reference", "stands_at_eV": 0.0, "r2SCAN": {"without_the_guest": {"neighbours_ang": "6 Ru at 2.643, 4 Ru at 2.702, 2 Ru at 2.705", "bader_charge_e": 0.0}, "neighbours_ang": "5 Ru at 2.699, 1 Ru at 2.706, 6 Ru at 2.744", "move_off_the_site_ang": 0.0, "bader_charge_e": -0.12}}], "relaxation_volume_at_the_reference_from_the_cell's_pressure_r2SCAN_ang3": 3.1, "clean_fault_r2SCAN": {"energy_mJ_per_m2": 589, "expansion_along_the_normal_ang": 0.06, "volume_for_each_site_ang3": 13.55}, "perfect_crystal_r2SCAN": {"space_group": "P6_3/mmc (194)", "unstrained_cell_to_which_the_indices_refer": {"a_ang": 2.704, "b_ang": 2.704, "c_ang": 4.263, "alpha": 90.0, "beta": 90.0, "gamma": 120.0}, "bulk_modulus_at_fixed_shape_and_sites_GPa": 338}, "structures_r2SCAN": {"about": "The atoms are those nearest the guest, in Å from it, with z along the fault's normal.", "cell_ang": [[0.0, -9.727, 0.0], [9.465, 4.864, 0.0], [0.0, 0.0, 37.078]], "at_a_height_of_0.0_ang": ["Ag 0.000 0.000 0.000", "Ru 0.000 -1.146 -2.339", "Ru 0.000 -1.146 2.339", "Ru 1.386 1.199 -1.941", "Ru 1.386 1.199 1.941", "Ru 0.000 2.669 0.000", "Ru -1.386 1.199 -1.941", "Ru -1.386 1.199 1.941", "Ru 1.359 -2.319 0.000", "Ru -1.359 -2.319 0.000", "Ru 2.714 -0.018 0.000", "Ru -2.714 -0.018 0.000", "Ru 2.695 -1.108 -2.280", "Ru 2.695 -1.108 2.280", "Ru -2.695 -1.108 -2.280", "Ru -2.695 -1.108 2.280", "Ru -2.703 2.601 0.000", "Ru 2.703 2.601 0.000", "Ru 0.000 -3.678 -1.877", "Ru 0.000 -3.678 1.877", "Ru 1.354 0.015 -4.307", "Ru 1.354 0.015 4.307", "Ru -1.354 0.015 -4.307", "Ru -1.354 0.015 4.307", "Ru 0.000 2.271 -3.977", "Ru 0.000 2.271 3.977", "Ru -1.353 3.765 -2.280", "Ru -1.353 3.765 2.280", "Ru 1.353 3.765 -2.280", "Ru 1.353 3.765 2.280"], "at_the_reference": ["Ag 0.000 0.000 0.000", "Ru 1.369 2.297 0.359", "Ru 0.000 -2.678 0.331", "Ru -1.369 2.297 0.359", "Ru -1.368 -1.535 -1.751", "Ru 1.368 -1.535 -1.751", "Ru 0.000 1.159 2.446", "Ru 2.743 0.002 -0.002", "Ru -1.368 -1.135 2.089", "Ru 1.368 -1.135 2.089", "Ru -2.743 0.002 -0.002", "Ru 1.374 1.138 -2.089", "Ru -1.374 1.138 -2.089", "Ru -2.701 -2.614 0.343", "Ru 2.701 -2.614 0.343", "Ru 0.000 3.363 -1.715", "Ru 2.700 1.120 2.395", "Ru 0.000 -0.373 -3.761", "Ru -2.700 1.120 2.395", "Ru 0.000 3.741 2.052", "Ru 0.000 -3.739 -2.056", "Ru 1.352 -0.002 4.450", "Ru -1.355 -3.747 2.399", "Ru 1.355 -3.747 2.399", "Ru -1.352 -0.002 4.450", "Ru 4.060 2.252 0.343", "Ru -4.060 2.252 0.343", "Ru -4.060 -1.496 -1.720", "Ru 4.060 -1.496 -1.720", "Ru -2.708 -0.371 -3.772"]}, "run_times": ["r²SCAN relaxation of the perfect crystal, in the DFT code (2 atoms): 19 s on 8 vCPUs (AMD EPYC).", "a search of a boundary's structures on the learned potential PET-MAD (36 atoms): 39 s on 16 vCPUs (Intel Xeon).", "r²SCAN relaxation of a fault, with single points of it and of the perfect crystal, in the DFT code (36 atoms): 875 s on 16 vCPUs (AMD EPYC).", "a search of a guest's sites and forms on the learned potential PET-MAD (252 atoms): 69 s on 16 vCPUs (Intel Xeon).", "r²SCAN runs of the wide cell without a guest, in the DFT code, 2 runs (252 atoms): 538 to 3,319 s each on 16 vCPUs (AMD EPYC, Intel Xeon).", "r²SCAN relaxation and single point of a guest at one site, in the DFT code, 5 runs (252 atoms): 2,096 to 4,323 s each on 32 vCPUs (AMD EPYC, Intel Xeon).", "PBEsol search for the perfect crystal's volume, in the DFT code (2 atoms): 7 s on 8 vCPUs (AMD EPYC).", "PBEsol single points on r²SCAN's structures, in the DFT code, 3 runs (252 atoms): 2,874 to 3,418 s each on 32 vCPUs (AMD EPYC 9755, Intel Xeon).", "RPBE search for the perfect crystal's volume, in the DFT code (2 atoms): 9 s on 8 vCPUs (AMD EPYC).", "RPBE single points on r²SCAN's structures, in the DFT code, 3 runs (252 atoms): 1,217 to 2,181 s each on 32 vCPUs (AMD EPYC 9755, Intel Xeon)."]}